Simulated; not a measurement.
{"formula": "La6TiGe2S14", "space_group": "P3", "property": "a calculation that gave no result", "of": {"calculation": "the dielectric response"}, "method": {"name": "the dielectric response, for the crystal as relaxed in r²SCAN", "program": "dft"}, "notes": ["Perturbation theory here doesn't take r²SCAN with spin. So this calculation moves atoms for the vibrations and the Born charges, and takes the electronic permittivity from HSE06, or failing that from PBEsol. It also repeats the whole in PBEsol, for comparison.", "The remaining notes are on the crystal's structure and ground state.", "r²SCAN can choose the wrong magnetic order, or give one to a crystal that really has none."], "caution": "The crystal's structure or ground state is in some doubt; see the notes after the results.", "structure": {"cell": {"a": 10.375, "c": 5.858}, "sites": [["La", "3d", 0.1257, 0.3569, 0], ["La", "3d", 0.3558, 0.2299, 0.5042], ["Ti", "1a", 0, 0, 0.2345], ["Ge", "1b", "1/3", "2/3", 0.5814], ["Ge", "1c", "2/3", "1/3", 0.0895], ["S", "1b", "1/3", "2/3", 0.2095], ["S", "1c", "2/3", "1/3", 0.7173], ["S", "3d", 0.0865, 0.2417, 0.4707], ["S", "3d", 0.1083, 0.5877, 0.7297], ["S", "3d", 0.2417, 0.158, 0.001], ["S", "3d", 0.522, 0.1081, 0.2365]], "relaxed_in": "r²SCAN", "starting_structure": "a guess, made by putting other elements into another crystal's structure, and relaxing or resizing it with learned potentials"}, "ground_state": {"method": "r²SCAN", "program": "dft", "energy_above_hull_meV_per_atom": 0, "magnetic_order": "antiferromagnetic"}, "notes_on_the_results": {"notes": ["It was stopped before it finished.", "The remaining notes are on the crystal's structure and ground state.", "Without a U, the gap in r²SCAN of a compound with moments on an open d shell can be several times too narrow."]}, "run_times": {"this_calculation": ["r²SCAN finite-difference Γ-point phonons with their ground state, unfinished (46 atoms, 4×4×4 k-mesh, spin-polarised): 10 h on 16 vCPUs (Intel Xeon)."]}}